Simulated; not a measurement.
{"film": "amorphous In–Ga oxide (In:Ga = 1:5)", "defect": "an added O₂ molecule", "series": "O₂ molecules in amorphous In–Ga oxide (In:Ga = 1:5), from site to site", "method": "Plane-wave PAW DFT in our DFT code, at the one k-point (¼, ¼, ¼) and at the film's own fixed lattice. r²SCAN found the structures, with the middle of a smooth cutoff at 330 eV in the searches and then at 540 eV. HSE06, DD-PBE0 and HISS are single points at those structures, at 510 eV. DD-PBE0 has 1/ε∞ = 0.298 of exact exchange, by the film's calculated ε∞, and HISS is a double range-separated hybrid. An even number of electrons was relaxed without spin, and then tested for a lower magnetic state in r²SCAN, but not in the hybrids. \"HSE06, relaxed\" is no single point, but has each structure converged again in HSE06. At each charge DFT relaxed starting structures about the site. Where a first round of those gave a form of the wanted sort, with an even number of electrons, a learned potential proposed more. The lowest form of that sort was taken, which needn't be the lowest in the cell. Where hops were searched, it then settled, step by step, into any lower minimum that it reaches with its charge kept, either over less than 0.2 eV or, if that minimum is no hop away, by a way no higher than its lowest hop. The film wasn't annealed about it. The two added O stay bonded: as a molecule at 0, a superoxide at −1 and a peroxide at −2. Unlike other even forms, the molecule was relaxed with spin, as a triplet, and has to keep at least 1.4 of its spin of 2 on its own atoms. Two separate added O may lie lower, and so may the charge −4, as two oxide ions. The first starts lay within about 3.5 Å of the chosen O, and were followed wherever they relaxed to. No dispersion correction was added, which would lower a molecule's energy in the film. Its turning and rattling are treated as harmonic vibrations, which is crude in a wide void. A hop moves the defect by over 1.5 Å, or changes which anions are bonded to each other. It keeps its charge all the way, and in r²SCAN has a barrier back of at least 0.15 eV. Ways on which the charge leaves for a band weren't aimed at, and don't count. A hop may only cross the void that it's in, and leaving that can take several times as much, so the lowest doesn't show how mobile it is. It starts beside its cell's widest void, so the barriers to leaving that are probably higher than those between narrower places. Only the triplet's moves to other voids were aimed at, and at most sites only to those in which the molecule has at least 1.6 of its spin. That shuts out narrow voids, and any where it shares its spin with the film's O. A way counts if it keeps 1.4 at every minimum, though it may have less at a saddle. Splitting, or bonding to the film's O as a singlet, may be easier. A hop's barrier is r²SCAN's highest saddle over the start, with no zero-point energy or correction for images. Where it has several, those within 0.1 eV of that one were tested too, and some lower ones, as where its prefactor is large. Its rate adds the waiting time over any of them that lengthens the wait by a quarter or more in some method. An untested one may still be the slowest. A rate is along that one way, and counts no time in any minimum but the start. A hop's end may fall further. A single hop may be undone, so these aren't the activation energies of diffusion. Climbing-image nudged elastic bands (NEBs) ran towards the likeliest neighbouring minima. A saddle was sought at each hump, and any that converged was relaxed down both sides, until saddles, or NEBs with no hump, joined the two ends, or a few rounds had run. The lowest hops found are given, with each sort of end in turn. Rates are from harmonic transition-state theory with quantum modes and no thermal expansion, times Skodje and Truhlar's tunnelling factor for a parabolic barrier. A prefactor is one saddle's rate divided by exp(−barrier/kT), so it includes the zero-point energy, which the barrier leaves out. Every method's rate has r²SCAN's prefactor, in which any other mode within 15 cm⁻¹ of zero counts as 15. The modes are the whole cell's, at the lower cutoff. Structures and charges are r²SCAN's. A way that was still unjoined after a few rounds of NEBs was dropped, unless those put it under every joined hop, in which case more were run. In, Ga and Zn count as bonded to O, F or N within 2.65, 2.35 and 2.5 Å, and to Cl within 0.35 more. Two anions are bonded within 2.1 Å, or 2.3 with Cl. A metal's count of O leaves out an added O₂. Its bond to O is broken or made if it passes that length by 0.15 Å on both sides.", "film's_making": "The film is modelled by 8 cubic, periodic and stoichiometric cells of 180 atoms, with no surface and no hydrogen of their own. A learned potential cooled each from a melt, at 10 K/ps from 1,900 to 700 K, at no pressure. r²SCAN relaxed the cells to zero pressure, though a cube keeps a shear stress of about 1 GPa, and aged them: it put a vacancy (neutral, and +2) or a proton at each O, or a hydride beside each metal atom, relaxed, undid that and relaxed again, and kept any form that was over 0.04 eV lower with no O–O or metal–metal bond. A wider search can still find lower ones. A sputtered or ALD film isn't made so, and its structure may differ.", "known_errors": "At 14 sites of seven such defects in two compositions, r²SCAN's search was repeated with about twice the starts and paths. Two, of F and Cl in an O's place, found lower starts and hadn't ended. Of the others' 14 lowest barriers, eight stayed within 0.05 eV, and six fell, by 3 to 23%, so a lower hop is often missed. Converged again in cells four times as large, in r²SCAN at the lower cutoff, 13 barriers moved by 0.06 eV (root mean square; 4% of their mean), and one of them by about 20%. Another, which moves 26 atoms, didn't converge there. At the same structures, 94 r²SCAN barriers, none of them O₂'s, differed in VASP by 0.05 eV (root mean square; 4% of their mean), and the oxide ion's by 9%. Against the RPA at the same structures, 131 barriers of F, Cl, N₂ and the oxide ion differed by 8% in r²SCAN, 4% in HSE06, 5% in DD-PBE0 and 14% in HISS (root mean squares, over their mean of 1.3 eV). These defects' prefactors weren't tested, and nor was the harmonic approximation.", "lab_check": "We know of no measured barrier or rate that is surely this defect's, so these values are unchecked.", "cell": {"atoms": "In12 Ga60 O108", "side_Å": 12.98, "film's_density_g/cm³": 5.5}, "site": "cell 2, site 86, an O that was chosen beside its cell's widest void", "charges": [{"charge": "0", "start": {"it_is": "a triplet O₂ molecule", "bonds": ["O–O at 1.206 Å"], "its_anions": [{"atom": "O", "its_metals_(and_how_many_O_each_has)": "none", "Bader_charge_e": -0.05, "spin": 0.93}, {"atom": "O", "its_metals_(and_how_many_O_each_has)": "none", "Bader_charge_e": -0.03, "spin": 0.94}]}, "other_charges'_lowest_forms,_with_electrons_at_the_conduction_edge": {"−1": {"away_Å": 1.8, "over_this_start,_with_that_move_but_no_barrier_eV": {"r²SCAN": -0.9, "HSE06": -1.07, "DD-PBE0": -1.56, "HISS": -1.47, "HSE06, relaxed": -1.1}}, "−2": {"away_Å": 1.8, "over_this_start,_with_that_move_but_no_barrier_eV": {"r²SCAN": -1.37, "HSE06": -1.79, "DD-PBE0": -2.77, "HISS": -2.68, "HSE06, relaxed": -1.85}}}, "search": "12 relaxations at neighbouring places, 10 NEBs and 7 saddles, some of which may be the same", "hops": [{"hop": "O₂ moves to another place", "its_move_Å": 4.52, "saddles_on_the_way": 1, "film's_change": {"furthest_move": "O by 4.65 Å", "move_over_0.5_Å": "2 O"}, "saddle": {"its_unstable_mode_moves_most": "O", "bonds": ["O–O at 1.243 Å"], "its_anions": [{"atom": "O", "its_metals_(and_how_many_O_each_has)": "none", "Bader_charge_e": -0.14, "spin": 0.8}, {"atom": "O", "its_metals_(and_how_many_O_each_has)": "none", "Bader_charge_e": -0.15, "spin": 0.81}], "atoms_within_3.5_Å_of_the_moving_O_xyz": "O 0.00 0.00 0.00; O -0.28 0.62 -1.04; O -0.04 1.71 1.54; Ga -1.68 -1.40 -0.87; Ga 1.60 1.65 0.71; O -1.12 -1.94 0.87; O 2.03 0.91 -1.05; O 0.07 -1.88 -1.73; Ga 1.57 -0.83 -1.86; O -2.63 -0.16 0.36; Ga -2.08 -0.72 2.10; O -1.92 2.25 -1.28; Ga -3.02 1.58 0.08; O 2.79 0.86 1.79; O -2.51 -0.42 -2.34", "imaginary_wavenumber_cm⁻¹": 162}, "end": {"it_is": "a triplet O₂ molecule", "bonds": ["O–O at 1.235 Å"], "its_anions": [{"atom": "O", "its_metals_(and_how_many_O_each_has)": "Ga at 2.34 Å (5 O)", "Bader_charge_e": -0.16, "spin": 0.82}, {"atom": "O", "its_metals_(and_how_many_O_each_has)": "none", "Bader_charge_e": -0.13, "spin": 0.79}]}, "end_over_the_start_eV": {"r²SCAN": 1.76, "HSE06": 1.98, "DD-PBE0": 2.01, "HISS": 2.08, "HSE06, relaxed": 1.95}, "barrier_eV": {"r²SCAN": 2.81, "HSE06": 3.04, "DD-PBE0": 3.05, "HISS": 3.1, "HSE06, relaxed": 3.0}, "barrier's_range_across_methods": {"eV": 0.3, "percent_of_their_mean": 10}, "zero-point_change_eV": 0.04, "rates": {"100 °C": {"prefactor_THz": 0.59, "log10_of_the_rate_per_second": {"r²SCAN": -26.1, "HSE06": -29.2, "DD-PBE0": -29.5, "HISS": -30.2, "HSE06, relaxed": -28.8}, "range_in_decades": 4.0}, "250 °C": {"prefactor_THz": 0.66, "log10_of_the_rate_per_second": {"r²SCAN": -15.2, "HSE06": -17.4, "DD-PBE0": -17.6, "HISS": -18.1, "HSE06, relaxed": -17.1}, "range_in_decades": 2.9}, "400 °C": {"prefactor_THz": 0.69, "log10_of_the_rate_per_second": {"r²SCAN": -9.2, "HSE06": -10.9, "DD-PBE0": -11.0, "HISS": -11.4, "HSE06, relaxed": -10.6}, "range_in_decades": 2.2}}}], "barriers_of_the_other_hops_that_were_found,_in_r²SCAN_at_the_lower_cutoff_eV": [3.32], "notes": ["In r²SCAN, HSE06, DD-PBE0, HISS and relaxed HSE06, another charge's lowest form lies under the top of every hop that was found, so it may sooner change its charge in a film that has free electrons. Doing so in place may take more."]}], "note_on_the_runs": "A run of rough relaxations has up to four, with the time of all and the steps of the longest.", "run_times": ["rough r²SCAN relaxations of a search, in our DFT code, 3 runs (182 atoms): 944 to 1,877 s each on 8 vCPUs (AMD EPYC 9755).", "rough r²SCAN bands, with their saddles and descents, in our DFT code, 10 runs (182 atoms): 993 to 6,497 s each on 8 vCPUs (AMD EPYC, AMD EPYC 9755, Intel Xeon).", "r²SCAN saddle search and single point, in our DFT code (182 atoms): 1,525 s on 16 vCPUs (Intel Xeon).", "single points in HSE06, DD-PBE0, HISS, with the search for lower states, in our DFT code, 2 runs (182 atoms): 283 to 392 s each on one H100.", "HSE06 saddle search and single point, in our DFT code (182 atoms): 146 s on one H100.", "r²SCAN relaxation and single point, in our DFT code (182 atoms): 1,434 s on 16 vCPUs (Intel Xeon).", "HSE06 relaxation and single point, in our DFT code (182 atoms): 173 s on one H100.", "the whole cell's rough r²SCAN force constants, by finite differences, in our DFT code, 2 runs (182 atoms): 387 to 470 s each on one H100."]}